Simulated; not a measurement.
{"series": "The (100) films of NiSi (MnP type) with both faces ending in Si that, as cut, lies 0.87 Å above the next layer, of Ni, with Cl on the upper face", "what_changes": "the thickness", "about": "These values are gathered from the members' own records, and the series may have further members that aren't given here. A pair of members is compared in the methods that have both. The methods disagree on it if two put it in opposite orders, each by more than any stated margin, and it's otherwise too close to tell if one is within that margin. Signs are counted likewise. A percentage is null where the mean size is within the margin. Agreement between methods doesn't show that they're right.", "quantities": [{"quantity": "the ballistic conductance per area along [010], in 1/(fΩ m²)", "methods_and_checks": ["Plane-wave DFT in VASP, for perfect, free-standing cuts through the crystal, relaxed in r²SCAN, and scaled to each other method's lattice. The cover has one atom in each repeat of the bare film, or 5.4 per nm². It's perfectly ordered, so it changes the bands but scatters nothing. Its atoms lie 3.3 Å apart, in rows that are 5.6 Å apart and run at 0° to [010] and 90° to [001]. Sizes are nominal. The ballistic conductance counts the open channels at 300 K, and isn't a resistivity. It hasn't been checked against measurements."], "members": [{"member": "0.77 nm, of Ni6ClSi6", "r²SCAN": 0.581, "PBEsol": 0.587, "RPBE": 0.565}, {"member": "1.28 nm, of Ni10ClSi10", "r²SCAN": 0.484, "PBEsol": 0.488, "RPBE": 0.462}], "agreement": {"margin": 0.02, "all methods": {"on_each_member's_sign": {"agree": 2, "disagree": 0}, "on_each_pair's_order": {"agree": 1, "disagree": 0}}, "PBEsol against r²SCAN": {"on_each_member's_sign": {"agree": 2, "disagree": 0}, "on_each_pair's_order": {"agree": 1, "disagree": 0}, "mean_difference": 0.005, "mean_absolute_difference_as_percent_of_the_mean_size": 0.9, "mean_absolute_difference_in_changes_between_members_as_percent_of_their_mean_size": 2.1}, "RPBE against r²SCAN": {"on_each_member's_sign": {"agree": 2, "disagree": 0}, "on_each_pair's_order": {"agree": 1, "disagree": 0}, "mean_difference": -0.019, "mean_absolute_difference_as_percent_of_the_mean_size": 3.6, "mean_absolute_difference_in_changes_between_members_as_percent_of_their_mean_size": 6.2}}}, {"quantity": "the ballistic conductance per area along [001], in 1/(fΩ m²)", "methods_and_checks": ["Plane-wave DFT in VASP, for perfect, free-standing cuts through the crystal, relaxed in r²SCAN, and scaled to each other method's lattice. The cover has one atom in each repeat of the bare film, or 5.4 per nm². It's perfectly ordered, so it changes the bands but scatters nothing. Its atoms lie 3.3 Å apart, in rows that are 5.6 Å apart and run at 0° to [010] and 90° to [001]. Sizes are nominal. The ballistic conductance counts the open channels at 300 K, and isn't a resistivity. It hasn't been checked against measurements."], "members": [{"member": "0.77 nm, of Ni6ClSi6", "r²SCAN": 0.33, "PBEsol": 0.338, "RPBE": 0.324}, {"member": "1.28 nm, of Ni10ClSi10", "r²SCAN": 0.264, "PBEsol": 0.279, "RPBE": 0.27}], "agreement": {"margin": 0.02, "all methods": {"on_each_member's_sign": {"agree": 2, "disagree": 0}, "on_each_pair's_order": {"agree": 1, "disagree": 0}}, "PBEsol against r²SCAN": {"on_each_member's_sign": {"agree": 2, "disagree": 0}, "on_each_pair's_order": {"agree": 1, "disagree": 0}, "mean_difference": 0.0115, "mean_absolute_difference_as_percent_of_the_mean_size": 3.9, "mean_absolute_difference_in_changes_between_members_as_percent_of_their_mean_size": 10.6}, "RPBE against r²SCAN": {"on_each_member's_sign": {"agree": 2, "disagree": 0}, "on_each_pair's_order": {"agree": 1, "disagree": 0}, "mean_difference": 0.0, "mean_absolute_difference_as_percent_of_the_mean_size": 2.0, "mean_absolute_difference_in_changes_between_members_as_percent_of_their_mean_size": 18.2}}}, {"quantity": "the adsorption energy over half a molecule, in eV", "methods_and_checks": ["Plane-wave DFT in VASP, for perfect, free-standing cuts through the crystal, relaxed in r²SCAN, and scaled to each other method's lattice. The cover has one atom in each repeat of the bare film, or 5.4 per nm². It's perfectly ordered, so it changes the bands but scatters nothing. Its atoms lie 3.3 Å apart, in rows that are 5.6 Å apart and run at 0° to [010] and 90° to [001]. Sizes are nominal. The ballistic conductance counts the open channels at 300 K, and isn't a resistivity. It hasn't been checked against measurements."], "members": [{"member": "0.77 nm, of Ni6ClSi6", "r²SCAN": -2.33, "PBEsol": -2.22, "RPBE": -1.85}, {"member": "1.28 nm, of Ni10ClSi10", "r²SCAN": -2.34, "PBEsol": -2.23, "RPBE": -1.85}], "agreement": {"margin": 0.03, "all methods": {"on_each_member's_sign": {"agree": 2, "disagree": 0}, "on_each_pair's_order": {"agree": 0, "disagree": 0, "too_close_to_tell": 1}}, "PBEsol against r²SCAN": {"on_each_member's_sign": {"agree": 2, "disagree": 0}, "on_each_pair's_order": {"agree": 0, "disagree": 0, "too_close_to_tell": 1}, "mean_difference": 0.11, "mean_absolute_difference_as_percent_of_the_mean_size": 4.7, "mean_absolute_difference_in_changes_between_members_as_percent_of_their_mean_size": null}, "RPBE against r²SCAN": {"on_each_member's_sign": {"agree": 2, "disagree": 0}, "on_each_pair's_order": {"agree": 0, "disagree": 0, "too_close_to_tell": 1}, "mean_difference": 0.485, "mean_absolute_difference_as_percent_of_the_mean_size": 20.8, "mean_absolute_difference_in_changes_between_members_as_percent_of_their_mean_size": null}}}]}